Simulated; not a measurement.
{"formula": "Ra3PI2", "space_group": "C2/m", "property": "plasma frequency and Fermi velocity", "method": {"name": "r²SCAN+rVV10", "program": "The DFT code and BoltzTraP2 26.3.1", "known_error": "In our tests on 28 metals, its plasma frequencies missed the measured ones by 13% in the median and were mostly too high, most of all in the magnets Fe and FeSn, at 1.7 and 2.6 times the measured."}, "notes": ["BoltzTraP2 interpolated the bands from 336 irreducible k-points. The sums over the Fermi surface are at 300 K, without spin–orbit coupling. The plasma frequency is Drude's, unscreened. All electrons are taken to have one mean free path λ, which isn't calculated. Correlations that make electrons heavier are left out.", "The remaining notes are on the crystal's structure and ground state.", "Nearly all the compounds of Ra from which the hull is built are copies of like elements' compounds, so a missing competing phase is likelier than usual."], "structure": {"cell": {"a": 8.541, "b": 14.737, "c": 8.804, "beta": 108.75}, "sites": [["Ra", "4i", 0.2904, 0, 0.7875], ["Ra", "8j", 0.2455, 0.3193, 0.7806], ["P", "4g", 0, 0.3318, 0], ["I", "2a", 0, 0, 0], ["I", "2d", 0, 0.5, 0.5], ["I", "4h", 0, 0.1557, 0.5]], "relaxed_in": "r²SCAN+rVV10", "starting_structure": "a guess, made by putting other elements into another crystal's structure, with its cell estimated from like compounds, by learned potentials and a fit to DFT's volumes"}, "values": {"plasma_frequency_eV": 2.62, "rms_fermi_velocity_1e5_m_per_s": 5.09, "resistivity_times_mean_free_path_1e-16_ohm_m2": 37.8, "lowest_plasma_frequency_eV": 2.46, "highest_plasma_frequency_eV": 2.73, "resistivity_times_mean_free_path_along_best_axis_1e-16_ohm_m2": 35.8, "resistivity_times_mean_free_path_along_worst_axis_1e-16_ohm_m2": 42.5}, "ground_state": {"method": "r²SCAN+rVV10", "program": "dft", "energy_above_hull_meV_per_atom": 25, "magnetic_order": "none"}, "notes_on_the_results": {"notes": ["The plasma frequency is 2.73 eV at 5° from a, 2.65 along b and 2.46 at 5° from the normal to the ab plane, with a root mean square of 2.62. On their own k-mesh, these sums have 0.44 states per eV and atom at the Fermi level.", "The resistivity times λ is 35.8 × 10⁻¹⁶ Ω m² along b, 35.9 at 4° from a and 42.5 at 4° from the normal to the ab plane, with a harmonic mean of 37.8."]}, "run_times": {"this_property": ["r²SCAN+rVV10 single point with band energies, 5 runs (12 atoms, 100 k-points): from 54 s (bands at 129 k-points) to 3.3 min (bands at 320 k-points) on 16 vCPUs (Intel Xeon), summing to 11 min.", "BoltzTraP2, band interpolation and Boltzmann transport, 3 runs (12 atoms, 5 bands): from 2 s (52 irreducible k-points) to 3 s (336 irreducible k-points) on 4 vCPUs (AMD EPYC), summing to 7 s.", "Together these used 2.8 vCPU-hours."]}}